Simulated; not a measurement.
{"reaction": "MoO2(acac)2 + HCOOH → MoO2(HCOO)(acac) + Hacac", "what": "Protolysis in the gas: the HCOO of HCOOH takes the place of acac on Mo, and that leaves with its H.", "abbreviations": {"Hacac": "acetylacetone (enol), C5H8O2", "acac": "acetylacetonate, C5H7O2", "HCOO": "formate"}, "about": "One reaction of two uncharged molecules in the gas. The first is a precursor for atomic layer or chemical vapour deposition, a fragment of one or the product of its earlier exchanges, and the other a co-reactant, etchant, by-product or radical that it may meet. Such reactions run where doses overlap, and are only analogues of those on a surface. The reaction was listed by rule, so the same pair may react faster in another way, and its molecules may never have been made. Each is taken as a monomer, though some, such as BH3 and many of Al's, dimerise. Formulas show which atoms are joined, and no multiple bonds.", "method": {"program": "PySCF 2.15.1, in Gaussian basis sets with density fitting. Elements beyond Kr have scalar-relativistic core potentials, and lighter ones no relativity.", "search": "The learned potential OrbMol-v2 searched each molecule's shapes, conformers and spins. It sought the path from random guesses with the bonds half made, and by drawing the free molecules together, and followed each saddle down on both sides. Isomers of one complex are taken to interconvert freely.", "structures": "The lowest few forms of each molecule and the lowest path's saddles were relaxed in ωB97X-D3(BJ), in def2-TZVP with def2-SVP on C and H. So were that path's intermediates, and the reactants' complex and the deepest one where the potential binds them by over 34 kJ/mol, in one whole spin. That functional also gave the harmonic vibrations (by finite differences), the dipoles, the Mayer bond orders and the Hirshfeld charges, whose free atoms are spherical, spin-restricted Hartree–Fock ones.", "energies": "Single points on those structures in def2-TZVPD, with no counterpoise correction. ωB97M-V is the main method, and each molecule has the spin that is lowest in it. Open shells are unrestricted, and so is a singlet saddle, pair's complex or molecule with a partly filled d shell, where ωB97X-D3(BJ) finds that lower. Those states were tested for stability only in that functional, from which the others start. The d⁰ molecules of Cr, Ru and Os were tested too, unless a doubt says otherwise, but are taken as open shells only where all four functionals prefer that by 8 kJ/mol or more, since exact exchange favours it. Other singlet molecules are restricted and untested. r²SCAN has no exact exchange, and usually puts barriers too low. Spin–orbit coupling is left out, but for the levels of free O, OH and halogen atoms, which are from separate first-order PBE0 runs in our DFT code.", "thermal_terms": "Ideal gases at 1 bar, of rigid rotors with unscaled harmonic vibrations, each in one conformer. The entropy of modes under about 100 cm⁻¹ is damped by Grimme's formula. All the methods share these terms.", "rates": "Transition-state theory from the free reactants over each saddle, with Eckart's tunnelling. That is in series with their meeting, as hard spheres 5 Å across, and with the products' parting, by detailed balance with such a meeting (or for a single product, with its falling apart at kT/h). They're forward rates, in the limit of high pressure, with any complex in a steady state. An error of 10 kJ/mol changes one eightfold at 300 °C. The shared entropies' error can be tenfold too, and isn't in the spread."}, "known_errors": ["Against measurements on small molecules, ωB97M-V missed three of our five marks. Its reaction enthalpies are off by 7 kJ/mol on average (8%) in 27 cases with no transition metal, which passed, and by 20 (24%) in 14 with one, which missed. Its 16 rates of abstraction are off threefold on average, which passed. Its 12 other rates are off twentyfold, and their changes between like cases by 106%, which missed. The worst are its only two of transition metals: Ti(NMe2)4 with NH3 is ten million times too slow, for no known reason, and Fe(CO)4 with H2, which changes spin, 20,000 times too fast. Its 20 activation energies are off by 7 kJ/mol (42%), which missed. In that order CCSD(T), which lacks that Ti case, is off by 6%, 16%, elevenfold, eightfold and 21%. Four more cases have no calculated rate. Nearly all the rates are of silanes and germanes, and none is of Mo, W, Ru, Rh or Ir, nor of an exchange between centres, a silylation, an addition to an oxo or a transfer of O.", "In 47 random cases with a rate, most of them small, a separate search from other random starts gave one over ten times higher in 1 (2%), by 300,000 times, and over ten times lower in 2.", "DFT refines only the potential's lowest saddle for a stage, unless that fails. "], "molecules": {"MoO2(acac)2": {"spin": "singlet", "reacting_bonds": ["Mo–O 2.00 Å, order 0.58; summed over that group's 2 donor atoms, 0.95"], "charges_e": ["Mo +0.93"], "dipole_D": 7.13, "symmetry_number": 2}, "HCOOH": {"spin": "singlet", "reacting_bonds": ["H–O 0.97 Å, order 0.95"], "dipole_D": 1.52, "symmetry_number": 1}, "MoO2(HCOO)(acac)": {"spin": "singlet", "reacting_bonds": ["Mo–O 2.05 Å, order 0.62; summed over that group's 2 donor atoms, 0.95"], "charges_e": ["Mo +0.95"], "dipole_D": 6.09, "symmetry_number": 1}, "Hacac": {"spin": "singlet", "reacting_bonds": ["H–O 1.01 Å, order 0.86"], "dipole_D": 3.23, "symmetry_number": 1}}, "reaction_enthalpy_at_298_K_kJ_mol": {"ωB97M-V": 21.3, "PW6B95-D3(BJ)": 22.6, "PBE0-D3(BJ)": 19.2, "r²SCAN-D4": 19.8, "range": "3.4 kJ/mol, 16% of their mean size", "signs": "agree"}, "of_which_zero_point_kJ_mol": 0.5, "reaction_entropy_at_298_K_J_mol_K": 27.4, "ωB97M-V_reaction_free_energy_at_1_bar_kJ_mol": {"100 °C": 10.8, "200 °C": 7.6, "300 °C": 4.4, "400 °C": 1.2}, "paths": [{"whole_spin": "singlet", "tries": 176, "path": "The lowest found. A lower one may exist.", "stages": [{"saddle_between": "the reactants' complex and the products' complex, by descents on the potential, whose saddle is like this one", "imaginary_mode_cm-1": "899i", "enthalpy_over_the_free_reactants_at_298_K_kJ_mol": {"ωB97M-V": -10.6, "PW6B95-D3(BJ)": -7.6, "PBE0-D3(BJ)": -15.0, "r²SCAN-D4": -19.5, "range": "11.9 kJ/mol, 90% of their mean size", "signs": "agree"}, "of_which_zero_point_kJ_mol": -6.8, "entropy_at_298_K_J_mol_K": -176.9, "parting": ["Mo–O 2.01 Å, order 0.58", "H–O 1.23 Å, order 0.49"], "forming": ["Mo–O 2.20 Å, order 0.35", "H–O 1.19 Å, order 0.53"], "charge_on_the_first_reactants_atoms_e": 0.1, "structure_Å": "Mo 0.00 0.00 0.00; C 3.55 -4.48 -1.89; H 4.06 -3.84 -2.63; H 3.00 -5.27 -2.41; H 4.33 -4.91 -1.25; C 2.65 -3.60 -1.05; O 3.26 -2.72 -0.39; C 1.25 -3.83 -1.11; H 0.91 -4.69 -1.68; C 0.29 -2.95 -0.64; C -1.17 -3.15 -0.91; H -1.74 -3.00 0.02; H -1.51 -2.39 -1.63; H -1.38 -4.15 -1.32; O 0.62 -1.91 0.05; C 0.98 4.13 0.77; H 0.20 4.58 0.15; H 0.58 4.04 1.79; H 1.87 4.78 0.78; C 1.29 2.75 0.25; O 0.26 1.97 0.20; C 2.57 2.40 -0.13; H 3.36 3.14 -0.04; C 2.88 1.14 -0.72; C 4.27 0.86 -1.22; H 4.22 0.63 -2.30; H 4.64 -0.05 -0.72; H 4.96 1.69 -1.05; O 2.03 0.22 -0.87; O -0.62 -0.08 -1.55; O -1.35 -0.12 0.98; O 1.32 -0.01 1.77; C 2.32 -0.62 2.19; H 2.66 -0.34 3.21; O 3.02 -1.50 1.63; H 2.89 -2.05 0.53"}], "lowest_complexes_found": [{"what": "the reactants' complex", "enthalpy_over_the_free_reactants_at_298_K_kJ_mol": {"ωB97M-V": -49.5, "PW6B95-D3(BJ)": -44.6, "PBE0-D3(BJ)": -49.2, "r²SCAN-D4": -50.0, "range": "5.4 kJ/mol, 11% of their mean size", "signs": "agree"}, "entropy_at_298_K_J_mol_K": -167.6, "parting": ["Mo–O 2.00 Å, order 0.60; summed over that group's 2 donor atoms, 0.87", "H–O 1.00 Å, order 0.89"], "forming": ["Mo–O 4.18 Å, order 0.00", "H–O 1.74 Å, order 0.06"], "charge_on_the_first_reactants_atoms_e": 0.07}]}], "rates": {"°C": [100, 200, 300, 400], "log10_rate_constant_cm3_per_molecule_and_s": {"ωB97M-V": [-14.2, -14.4, -14.5, -14.5], "PW6B95-D3(BJ)": [-14.7, -14.7, -14.8, -14.7], "PBE0-D3(BJ)": [-13.6, -13.9, -14.1, -14.2], "r²SCAN-D4": [-13.0, -13.4, -13.7, -13.8], "range": [1.7, 1.3, 1.1, 0.9]}, "ωB97M-V_log10_chance_per_collision": [-4.8, -5.0, -5.1, -5.2], "ωB97M-V_limited_at_300_°C_by": "a saddle", "ωB97M-V_tunnelling_factor_at_the_highest_saddle": [1.0, 1.0, 1.0, 1.0]}, "doubts": ["Some of these results are doubtful; see the notes after them."], "notes_on_the_results": {"doubts": ["Its highest saddle lies below the free reactants in electronic energy, where transition-state theory overstates the rate. No barrier was sought on the way into the complex before it."]}, "run_times": ["search over shapes, conformers and spins, with the learned potential OrbMol-v2 (31 atoms): 189 s on 16 vCPUs (AMD EPYC).", "ωB97X-D3(BJ) relaxations and vibrations, and single points in four functionals, in PySCF (31 atoms): 3,719 s on 32 vCPUs (AMD EPYC).", "search over shapes, conformers and spins, with the learned potential OrbMol-v2, 3 runs (5 to 21 atoms): 21 to 138 s each on 4 vCPUs (AMD EPYC).", "ωB97X-D3(BJ) relaxations and vibrations, and single points in four functionals, in PySCF (5 atoms): 63 s on 4 vCPUs (AMD EPYC).", "ωB97X-D3(BJ) relaxations and vibrations, and single points in four functionals, in PySCF (21 atoms): 3,444 s on 16 vCPUs (AMD EPYC).", "ωB97X-D3(BJ) relaxations and vibrations, and single points in four functionals, in PySCF (15 atoms): 399 s on 8 vCPUs (AMD EPYC).", "search for a reaction's path, with the learned potential OrbMol-v2, 2 runs (36 atoms): 1,406 to 1,893 s each on 16 vCPUs (AMD EPYC, Intel Xeon).", "ωB97X-D3(BJ) saddle search and vibrations, and single points in four functionals, in PySCF (36 atoms): 7,512 s on 32 vCPUs (AMD EPYC).", "ωB97X-D3(BJ) relaxation of a complex, its vibrations, and single points in four functionals, in PySCF (36 atoms): 8,562 s on 32 vCPUs (AMD EPYC)."]}